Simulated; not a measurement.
{"series": "The ideal strength of B2 crystals in tension along [1 1 0]", "what_changes": "the crystal", "about": "These values are gathered from the members' own records, and the series may have further members that aren't given here. A pair of members is compared in the methods that have both. The methods disagree on it if two put it in opposite orders, each by more than any stated margin, and it's otherwise too close to tell if one is within that margin. Signs are counted likewise. A percentage is null where the mean size is within the margin. Agreement between methods doesn't show that they're right.", "quantities": [{"quantity": "the peak stress, in GPa", "methods_and_checks": ["The ideal strength is the first peak of the true stress against the engineering strain, along a path that keeps the cell's periodicity and the symmetry that the load leaves. It is an upper bound for a crystal with no defects, and real ones usually fail far below it. Each functional followed its own path in VASP 6.6.1 (a patched build). On the cases calculated so far, the main method missed its check against published measurements, most of them taken from abstracts or at second hand: the limit in tension should be at least the strength of the best whiskers, nanowires and sheets, and was 2.4 times that at the median of 31 axes. But it was over 10% below in 5, mostly fcc metals along [1 1 0], whose measurements are themselves doubtful. Over all, the order was right in 84% of the pairs whose measurements differ by over 30%."], "members": [{"member": "B2 FeAl", "note": "In r²SCAN the path becomes unstable at about 7.1% strain and 19.4 GPa, which is 47% of its highest stress, by a soft phonon at q = (0, 0.5, 0.5). Beyond that the crystal would leave this path. It may fail there, or turn into a less symmetric form that carries more, which wasn't followed. r²SCAN gives the unstrained FeAl moments of up to 0.84 μB, which lower it by 41 meV an atom. It isn't a ferromagnet, so that was taken as the functional's error, and its own atoms were given no moments. At the highest stress, r²SCAN has a state with moments of up to 2.38 μB that is 326.5 meV an atom lower. On the same structure its stress is about 24.6 GPa, against 41.6 without spin.", "r2SCAN": 41.6, "PBEsol": 38.4, "RPBE": 33.2}, {"member": "B2 CoAl", "note": "In r²SCAN the path becomes unstable at about 11.5% strain and 30.2 GPa, which is 75% of its highest stress, by a long elastic wave that runs along about (0, -1, 0) in x, y and z and moves the atoms along (0, 0, 1). Beyond that the crystal would leave this path. It may fail there, or turn into a less symmetric form that carries more, which wasn't followed. At the highest stress, r²SCAN has a state with moments of up to 0.65 μB that is 29.2 meV an atom lower. On the same structure its stress is about 38.4 GPa, against 40.3 without spin. That order isn't included.", "r2SCAN": 40.3, "PBEsol": 38.0, "RPBE": 32.6}, {"member": "B2 CoFe", "note": "In PBEsol the path becomes unstable at about 13.4% strain and 30.1 GPa, which is 78% of its highest stress, by a long elastic wave that runs along about (0, -1, 0) in x, y and z and moves the atoms along (0, 0, 1). Beyond that the crystal would leave this path. It may fail there, or turn into a less symmetric form that carries more, which wasn't followed.", "PBEsol": 38.8, "r2SCAN": 41.1, "RPBE": 32.4}, {"member": "B2 NiAl", "note": "In r²SCAN the path becomes unstable at about 8.3% strain and 16.9 GPa, which is 60% of its highest stress, by a soft phonon at q = (0.5, 0.5, 0). Beyond that the crystal would leave this path. It may fail there, or turn into a less symmetric form that carries more, which wasn't followed.", "r2SCAN": 28.3, "PBEsol": 26.0, "RPBE": 21.8}, {"member": "B2 CuBe", "note": "In r²SCAN the path becomes unstable at about 6.3% strain and 13.3 GPa, which is 42% of its highest stress, by a soft phonon at q = (0.5, 0.5, 0). Beyond that the crystal would leave this path. It may fail there, or turn into a less symmetric form that carries more, which wasn't followed.", "r2SCAN": 31.6, "PBEsol": 30.8, "RPBE": 25.7}, {"member": "B2 CuZn", "note": "In r²SCAN the path becomes unstable at about 1.34% strain and 1.35 GPa, which is 9% of its highest stress, by a soft phonon at q = (0.5, 0.5, 0). Beyond that the crystal would leave this path. It may fail there, or turn into a less symmetric form that carries more, which wasn't followed.", "r2SCAN": 14.8, "PBEsol": 14.5, "RPBE": 9.81}, {"member": "B2 CuPd", "note": "In r²SCAN the path becomes unstable at about 3.3% strain and 4.46 GPa, which is 19% of its highest stress, by a soft phonon at q = (0.5, 0.5, 0). Beyond that the crystal would leave this path. It may fail there, or turn into a less symmetric form that carries more, which wasn't followed.", "r2SCAN": 23.9, "PBEsol": 26.6, "RPBE": 19.6}, {"member": "B2 RuAl", "note": "In r²SCAN the path becomes unstable at about 16.3% strain and 33.8 GPa, which is 87% of its highest stress, by a soft phonon at q = (0, 0.5, 0.5). Beyond that the crystal would leave this path. It may fail there, or turn into a less symmetric form that carries more, which wasn't followed. At the highest stress, r²SCAN has a state with moments of up to 0.48 μB that is 14.1 meV an atom lower. On the same structure its stress is about 37.9 GPa, against 38.9 without spin.", "r2SCAN": 38.9, "PBEsol": 38.1, "RPBE": 32.9}, {"member": "B2 RuSi", "note": "In r²SCAN the path becomes unstable at about 6.6% strain and 16.1 GPa, which is 50% of its highest stress, by a soft phonon at Γ. Beyond that the crystal would leave this path. It may fail there, or turn into a less symmetric form that carries more, which wasn't followed.", "r2SCAN": 32.5, "PBEsol": 34.6, "RPBE": 28.7}, {"member": "B2 RuGa", "note": "In r²SCAN the path becomes unstable at about 5.1% strain and 12.4 GPa, which is 44% of its highest stress, by a soft phonon at q = (0, 0, 0.5). Beyond that the crystal would leave this path. It may fail there, or turn into a less symmetric form that carries more, which wasn't followed. At the highest stress, r²SCAN has a state with moments of up to 0.48 μB that is 12.9 meV an atom lower. On the same structure its stress is about 26.2 GPa, against 27.8 without spin.", "r2SCAN": 27.8, "PBEsol": 28.9, "RPBE": 22.9}, {"member": "B2 RhAl", "note": "In r²SCAN the path becomes unstable at about 7.5% strain and 19.1 GPa, which is 56% of its highest stress, by a long elastic wave that runs along about (0, -1, 0) in x, y and z and moves the atoms along (0, 0, 1). Beyond that the crystal would leave this path. It may fail there, or turn into a less symmetric form that carries more, which wasn't followed.", "r2SCAN": 34.1, "PBEsol": 33.8, "RPBE": 28.3}], "agreement": {"margin": 0.2, "all methods": {"on_each_member's_sign": {"agree": 11, "disagree": 0}, "on_each_pair's_order": {"agree": 48, "disagree": 6, "too_close_to_tell": 1}}, "PBEsol against r2SCAN": {"on_each_member's_sign": {"agree": 11, "disagree": 0}, "on_each_pair's_order": {"agree": 50, "disagree": 4, "too_close_to_tell": 1}, "mean_difference": -0.582, "mean_absolute_difference_as_percent_of_the_mean_size": 5.1, "mean_absolute_difference_in_changes_between_members_as_percent_of_their_mean_size": 23.4}, "RPBE against r2SCAN": {"on_each_member's_sign": {"agree": 11, "disagree": 0}, "on_each_pair's_order": {"agree": 50, "disagree": 4, "too_close_to_tell": 1}, "mean_difference": -6.09, "mean_absolute_difference_as_percent_of_the_mean_size": 18.9, "mean_absolute_difference_in_changes_between_members_as_percent_of_their_mean_size": 19.9}}}, {"quantity": "the strain at the peak, in per cent", "methods_and_checks": ["The ideal strength is the first peak of the true stress against the engineering strain, along a path that keeps the cell's periodicity and the symmetry that the load leaves. It is an upper bound for a crystal with no defects, and real ones usually fail far below it. Each functional followed its own path in VASP 6.6.1 (a patched build). On the cases calculated so far, the main method missed its check against published measurements, most of them taken from abstracts or at second hand: the limit in tension should be at least the strength of the best whiskers, nanowires and sheets, and was 2.4 times that at the median of 31 axes. But it was over 10% below in 5, mostly fcc metals along [1 1 0], whose measurements are themselves doubtful. Over all, the order was right in 84% of the pairs whose measurements differ by over 30%."], "members": [{"member": "B2 FeAl", "note": "In r²SCAN the path becomes unstable at about 7.1% strain and 19.4 GPa, which is 47% of its highest stress, by a soft phonon at q = (0, 0.5, 0.5). Beyond that the crystal would leave this path. It may fail there, or turn into a less symmetric form that carries more, which wasn't followed. r²SCAN gives the unstrained FeAl moments of up to 0.84 μB, which lower it by 41 meV an atom. It isn't a ferromagnet, so that was taken as the functional's error, and its own atoms were given no moments. At the highest stress, r²SCAN has a state with moments of up to 2.38 μB that is 326.5 meV an atom lower. On the same structure its stress is about 24.6 GPa, against 41.6 without spin.", "r2SCAN": 27.5, "PBEsol": 27.5, "RPBE": 27.5}, {"member": "B2 CoAl", "note": "In r²SCAN the path becomes unstable at about 11.5% strain and 30.2 GPa, which is 75% of its highest stress, by a long elastic wave that runs along about (0, -1, 0) in x, y and z and moves the atoms along (0, 0, 1). Beyond that the crystal would leave this path. It may fail there, or turn into a less symmetric form that carries more, which wasn't followed. At the highest stress, r²SCAN has a state with moments of up to 0.65 μB that is 29.2 meV an atom lower. On the same structure its stress is about 38.4 GPa, against 40.3 without spin. That order isn't included.", "r2SCAN": 25.0, "PBEsol": 25.0, "RPBE": 25.0}, {"member": "B2 CoFe", "note": "In PBEsol the path becomes unstable at about 13.4% strain and 30.1 GPa, which is 78% of its highest stress, by a long elastic wave that runs along about (0, -1, 0) in x, y and z and moves the atoms along (0, 0, 1). Beyond that the crystal would leave this path. It may fail there, or turn into a less symmetric form that carries more, which wasn't followed.", "PBEsol": 25.0, "r2SCAN": 22.5, "RPBE": 27.5}, {"member": "B2 NiAl", "note": "In r²SCAN the path becomes unstable at about 8.3% strain and 16.9 GPa, which is 60% of its highest stress, by a soft phonon at q = (0.5, 0.5, 0). Beyond that the crystal would leave this path. It may fail there, or turn into a less symmetric form that carries more, which wasn't followed.", "r2SCAN": 22.5, "PBEsol": 20.0, "RPBE": 20.0}, {"member": "B2 CuBe", "note": "In r²SCAN the path becomes unstable at about 6.3% strain and 13.3 GPa, which is 42% of its highest stress, by a soft phonon at q = (0.5, 0.5, 0). Beyond that the crystal would leave this path. It may fail there, or turn into a less symmetric form that carries more, which wasn't followed.", "r2SCAN": 22.5, "PBEsol": 22.5, "RPBE": 20.0}, {"member": "B2 CuZn", "note": "In r²SCAN the path becomes unstable at about 1.34% strain and 1.35 GPa, which is 9% of its highest stress, by a soft phonon at q = (0.5, 0.5, 0). Beyond that the crystal would leave this path. It may fail there, or turn into a less symmetric form that carries more, which wasn't followed.", "r2SCAN": 15.0, "PBEsol": 20.0, "RPBE": 13.7}, {"member": "B2 CuPd", "note": "In r²SCAN the path becomes unstable at about 3.3% strain and 4.46 GPa, which is 19% of its highest stress, by a soft phonon at q = (0.5, 0.5, 0). Beyond that the crystal would leave this path. It may fail there, or turn into a less symmetric form that carries more, which wasn't followed.", "r2SCAN": 30.0, "PBEsol": 30.0, "RPBE": 27.5}, {"member": "B2 RuAl", "note": "In r²SCAN the path becomes unstable at about 16.3% strain and 33.8 GPa, which is 87% of its highest stress, by a soft phonon at q = (0, 0.5, 0.5). Beyond that the crystal would leave this path. It may fail there, or turn into a less symmetric form that carries more, which wasn't followed. At the highest stress, r²SCAN has a state with moments of up to 0.48 μB that is 14.1 meV an atom lower. On the same structure its stress is about 37.9 GPa, against 38.9 without spin.", "r2SCAN": 27.5, "PBEsol": 27.5, "RPBE": 25.0}, {"member": "B2 RuSi", "note": "In r²SCAN the path becomes unstable at about 6.6% strain and 16.1 GPa, which is 50% of its highest stress, by a soft phonon at Γ. Beyond that the crystal would leave this path. It may fail there, or turn into a less symmetric form that carries more, which wasn't followed.", "r2SCAN": 22.5, "PBEsol": 25.0, "RPBE": 25.0}, {"member": "B2 RuGa", "note": "In r²SCAN the path becomes unstable at about 5.1% strain and 12.4 GPa, which is 44% of its highest stress, by a soft phonon at q = (0, 0, 0.5). Beyond that the crystal would leave this path. It may fail there, or turn into a less symmetric form that carries more, which wasn't followed. At the highest stress, r²SCAN has a state with moments of up to 0.48 μB that is 12.9 meV an atom lower. On the same structure its stress is about 26.2 GPa, against 27.8 without spin.", "r2SCAN": 20.0, "PBEsol": 27.5, "RPBE": 25.0}, {"member": "B2 RhAl", "note": "In r²SCAN the path becomes unstable at about 7.5% strain and 19.1 GPa, which is 56% of its highest stress, by a long elastic wave that runs along about (0, -1, 0) in x, y and z and moves the atoms along (0, 0, 1). Beyond that the crystal would leave this path. It may fail there, or turn into a less symmetric form that carries more, which wasn't followed.", "r2SCAN": 25.0, "PBEsol": 25.0, "RPBE": 22.5}], "agreement": {"margin": 2.0, "all methods": {"on_each_member's_sign": {"agree": 11, "disagree": 0}, "on_each_pair's_order": {"agree": 28, "disagree": 10, "too_close_to_tell": 17}}, "PBEsol against r2SCAN": {"on_each_member's_sign": {"agree": 11, "disagree": 0}, "on_each_pair's_order": {"agree": 34, "disagree": 6, "too_close_to_tell": 15}, "mean_difference": 1.36, "mean_absolute_difference_as_percent_of_the_mean_size": 7.7, "mean_absolute_difference_in_changes_between_members_as_percent_of_their_mean_size": 64.7}, "RPBE against r2SCAN": {"on_each_member's_sign": {"agree": 11, "disagree": 0}, "on_each_pair's_order": {"agree": 31, "disagree": 7, "too_close_to_tell": 17}, "mean_difference": -0.118, "mean_absolute_difference_as_percent_of_the_mean_size": 10.1, "mean_absolute_difference_in_changes_between_members_as_percent_of_their_mean_size": 70.6}}}]}